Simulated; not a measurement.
{"reaction": "Pt(CH3)2(CO)2 + GeH4 → PtH(CH3)(CO)2 + GeH3CH3", "what": "Exchange of ligands in the gas: CH3 on Pt changes places with H on the Ge of GeH4.", "about": "One reaction of two uncharged molecules in the gas. The first is a precursor for atomic layer or chemical vapour deposition, a fragment of one or the product of its earlier exchanges, and the other a co-reactant, etchant, by-product or radical that it may meet. Such reactions run where doses overlap, and are only analogues of those on a surface. The reaction was listed by rule, so the same pair may react faster in another way, and its molecules may never have been made. Each is taken as a monomer, though some, such as BH3 and many of Al's, dimerise. Formulas show which atoms are joined, and no multiple bonds.", "method": {"program": "PySCF 2.15.1, in Gaussian basis sets with density fitting. Elements beyond Kr have scalar-relativistic core potentials, and lighter ones no relativity.", "search": "The learned potential OrbMol-v2 searched each molecule's shapes, conformers and spins. It sought the path from random guesses with the bonds half made, and by drawing the free molecules together, and followed each saddle down on both sides. Isomers of one complex are taken to interconvert freely.", "structures": "The lowest few forms of each molecule and the lowest path's saddles were relaxed in ωB97X-D3(BJ), in def2-TZVP with def2-SVP on C and H. So were that path's intermediates, and the reactants' complex and the deepest one where the potential binds them by over 34 kJ/mol, in one whole spin. That functional also gave the harmonic vibrations (by finite differences), the dipoles, the Mayer bond orders and the Hirshfeld charges, whose free atoms are spherical, spin-restricted Hartree–Fock ones.", "energies": "Single points on those structures in def2-TZVPD, with no counterpoise correction. ωB97M-V is the main method, and each molecule has the spin that is lowest in it. Open shells are unrestricted, and so is a singlet saddle, pair's complex or molecule with a partly filled d shell, where ωB97X-D3(BJ) finds that lower. Those states were tested for stability only in that functional, from which the others start. The d⁰ molecules of Cr, Ru and Os were tested too, unless a doubt says otherwise, but are taken as open shells only where all four functionals prefer that by 8 kJ/mol or more, since exact exchange favours it. Other singlet molecules are restricted and untested. r²SCAN has no exact exchange, and usually puts barriers too low. Spin–orbit coupling is left out, but for the levels of free O, OH and halogen atoms, which are from separate first-order PBE0 runs in our DFT code.", "CCSD(T)": "On restricted Hartree–Fock orbitals with a frozen core, in def2-TZVPP, plus MP2's change on going to def2-QZVPP. It isn't extrapolated to a complete basis. Transition metals' outer s and p shells, and the d shells of Ga to Br and In to I, are correlated in these valence bases with no counterpoise correction, which overbinds their saddles and complexes (by up to 26 kJ/mol, or 39%, in a few tests in MP2).", "thermal_terms": "Ideal gases at 1 bar, of rigid rotors with unscaled harmonic vibrations, each in one conformer. The entropy of modes under about 100 cm⁻¹ is damped by Grimme's formula. All the methods share these terms."}, "known_errors": ["Against measurements on small molecules, ωB97M-V missed three of our five marks. Its reaction enthalpies are off by 7 kJ/mol on average (8%) in 27 cases with no transition metal, which passed, and by 20 (24%) in 14 with one, which missed. Its 16 rates of abstraction are off threefold on average, which passed. Its 12 other rates are off twentyfold, and their changes between like cases by 106%, which missed. The worst are its only two of transition metals: Ti(NMe2)4 with NH3 is ten million times too slow, for no known reason, and Fe(CO)4 with H2, which changes spin, 20,000 times too fast. Its 20 activation energies are off by 7 kJ/mol (42%), which missed. In that order CCSD(T), which lacks that Ti case, is off by 6%, 16%, elevenfold, eightfold and 21%. Four more cases have no calculated rate. Nearly all the rates are of silanes and germanes, and none is of Mo, W, Ru, Rh or Ir, nor of an exchange between centres, a silylation, an addition to an oxo or a transfer of O.", "In 47 random cases with a rate, most of them small, a separate search from other random starts gave one over ten times higher in 1 (2%), by 300,000 times, and over ten times lower in 2.", "DFT refines only the potential's lowest saddle for a stage, unless that fails. "], "molecules": {"Pt(CH3)2(CO)2": {"spin": "singlet", "reacting_bonds": ["Pt–C 2.09 Å, order 0.88"], "charges_e": ["Pt +0.27"], "dipole_D": 1.46, "symmetry_number": 2}, "GeH4": {"spin": "singlet", "reacting_bonds": ["Ge–H 1.53 Å, order 0.96"], "charges_e": ["Ge +0.24"], "dipole_D": 0.0, "symmetry_number": 12}, "PtH(CH3)(CO)2": {"spin": "singlet", "reacting_bonds": ["Pt–H 1.60 Å, order 0.85"], "charges_e": ["Pt +0.19"], "dipole_D": 1.66, "symmetry_number": 1}, "GeH3CH3": {"spin": "singlet", "reacting_bonds": ["Ge–C 1.95 Å, order 1.06"], "charges_e": ["Ge +0.28"], "dipole_D": 0.73, "symmetry_number": 3}}, "reaction_enthalpy_at_298_K_kJ_mol": {"ωB97M-V": -30.3, "PW6B95-D3(BJ)": -28.2, "PBE0-D3(BJ)": -29.3, "r²SCAN-D4": -26.2, "CCSD(T)": -25.7, "range": "4.6 kJ/mol, 16% of their mean size", "signs": "agree"}, "of_which_zero_point_kJ_mol": 2.4, "reaction_entropy_at_298_K_J_mol_K": 18.6, "ωB97M-V_reaction_free_energy_at_1_bar_kJ_mol": {"100 °C": -37.6, "200 °C": -39.8, "300 °C": -42.2, "400 °C": -44.5}, "paths": [{"whole_spin": "singlet", "tries": 240, "path": "None was found, which doesn't show that the reaction is slow."}], "run_times": ["search over shapes, conformers and spins, with the learned potential OrbMol-v2, 4 runs (5 to 13 atoms): 10 to 45 s each on 4 vCPUs (AMD EPYC, Intel Xeon).", "ωB97X-D3(BJ) relaxations and vibrations, and single points in four functionals, in PySCF, 2 runs (10 to 13 atoms): 398 to 477 s each on 8 vCPUs (AMD EPYC, Intel Xeon).", "ωB97X-D3(BJ) relaxations and vibrations, and single points in four functionals, in PySCF, 2 runs (5 to 8 atoms): 24 to 82 s each on 4 vCPUs (AMD EPYC, Intel Xeon).", "search for a reaction's path, with the learned potential OrbMol-v2, 2 runs (18 atoms): 769 to 841 s each on 16 vCPUs (AMD EPYC, Intel Xeon).", "CCSD(T) in a triple-zeta basis, and MP2 in that and a quadruple-zeta one, in PySCF, 2 runs (10 to 13 atoms): 626 to 2,012 s each on 16 vCPUs (AMD EPYC, Intel Xeon).", "CCSD(T) in a triple-zeta basis, and MP2 in that and a quadruple-zeta one, in PySCF, 2 runs (5 to 8 atoms): 44 to 70 s each on 4 vCPUs (AMD EPYC, Intel Xeon)."]}